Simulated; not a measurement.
{"material": "Cmc2₁ HfGeTe₄(010) on Im-3 IrP₃(110)", "family": "junctions of semiconductors and insulators", "design": {"substrate": "IrP3", "film": "HfGeTe4", "fit": 1}, "method": "One abrupt interface between two stoichiometric slabs in vacuum, at 0 K, with the film strained to the substrate. Indices are on the axes of each space group's standard setting. Each crystal was relaxed beforehand in r²SCAN+rVV10 in VASP. The learned potential PET-MAD ranked its faces and endings, and with D3 chose the arrangement, and but for magnetic metals and some other magnets set the film's thinning and inner displacements and each slab's far face, which DFT holds as they are. r²SCAN+rVV10 in our DFT code (PAW, 480 eV, dipole correction) relaxed up to 6 Å on each side of the interface, and the same atoms of each slab alone, for up to three pairs of endings. The values are those of the pair with the highest work of separation less the cost of its two cuts, which is the potential's less what the bare slabs gain in DFT. Band edges are those of the unstrained bulk crystals in HSE06, plus any spin–orbit shift from r²SCAN in VASP, lined up by the atoms' potentials in each slab's middle, and followed to the interface along any field there.", "check_against_measurements": {"summary": "The valence offsets were compared with published measurements on 103 pairs, whatever face was measured, and the conduction offsets on 40, many of them derived from measured gaps. They were 0.91 and 0.93 eV off (root mean square). Half of the valence offsets were within 0.38 eV, but 19 missed by over 1 eV, and the worst by 3.9 eV. Sorted afterwards, those with a face that is said to be made neutral by a partly filled plane, or with a warning of a field, did no better than predicting no change, and those with a gap of over 6 eV were about 1.2 eV off. The work and the dipole are unchecked. About a fifth of the library was added after this comparison: most of its magnets, ordered alloys and semimetals, every crystal of over 24 atoms, and those with Pr, Nd or a noble gas.", "properties": {"valence offset": {"bar": "missed, with a mean error in a change of 0.92 eV, against a bar of 0.35 and 1.76 for predicting no change", "least_change_taken_as_resolved": "0.95 eV"}, "conduction offset": {"bar": "missed, with a mean error in a change of 0.70 eV, against a bar of 0.35 and 1.42 for predicting no change", "least_change_taken_as_resolved": "0.95 eV"}}}, "known_limit": "Our DFT code often warns that a k-mesh, which is shifted off Γ, lacks the crystal's symmetry. For 107 bulk crystals with that warning, the HSE06 gaps were within 0.1 eV of VASP's. Its effect on the slabs is untested.", "warnings": ["Spin–orbit coupling may close or invert HfGeTe₄'s gap, which these edges don't allow for, so they may be out by a few tenths of an eV.", "Nothing tests how far the two crystals would react in time, or whether this interface could be grown. Other faces, endings or oxygen contents can give very different values."], "caution": "Some of these results are doubtful; see the notes after them.", "substrate": {"formula": "IrP3", "space_group": "Im-3", "lattice_lengths_A": [8.019, 8.019, 8.019], "face": "(110)", "cells_in_the_ending": 1, "outer_planes_before_relaxing": "Ir, P₂ at 0.8 Å, P at 1.2 Å, P₂ at 2.0 Å (the cut goes through a plane of Ir₂, and leaves it partly filled, with Ir)", "on_the_relaxed_bare_face": "each element's outermost atom lies at a depth of 0.0 Å for Ir and 0.5 Å for P", "hse06_gap_eV": 0.7, "r2scan_rvv10_gap_without_spin_orbit_coupling_eV": 0.28, "spin_orbit_coupling_included": true, "bare_ionisation_energy_eV": 4.05, "bare_electron_affinity_eV": 3.35}, "film": {"formula": "HfGeTe4", "space_group": "Cmc2_1", "lattice_lengths_A": [3.98, 16.195, 11.036], "face": "(010)", "cells_in_the_ending": 1, "outer_planes_before_relaxing": "Te, Te at 1.3 Å, Te at 1.6 Å, Hf at 2.2 Å", "on_the_relaxed_bare_face": "each element's outermost atom lies at a depth of 0.0 Å for Te, 2.1 Å for Hf and 3.3 Å for Ge", "note": "The lattice lengths are the unstrained crystal's, and the bare levels the strained film's.", "hse06_gap_eV": 0.65, "r2scan_rvv10_gap_without_spin_orbit_coupling_eV": 0.48, "spin_orbit_coupling_included": true, "bare_ionisation_energy_eV": 4.71, "bare_electron_affinity_eV": 4.05}, "fit": "2 cells of HfGeTe₄(010) on 2 of IrP₃(110), with [100] along [001], in 91.0 Å² and 200 atoms; the film is strained by +2.8% and +0.7% in the plane and −1.3% along its normal", "values": {"valence_offset_eV": -0.44, "conduction_offset_eV": -0.49, "work_of_separation_J_per_m2": 0.75, "shortest_distance_across_A": 2.59, "interface_dipole_eV": 0.22, "alignment": "staggered (type II), with the lower conduction edge in HfGeTe₄ and the higher valence edge in IrP₃"}, "standard_errors": {"valence_offset_eV": 0.2, "conduction_offset_eV": 0.2, "interface_dipole_eV": 0.2}, "definitions": {"valence_offset_eV": "The film's valence edge less the substrate's.", "conduction_offset_eV": "The film's conduction edge less the substrate's.", "work_of_separation_J_per_m2": "The energy to part the interface into two relaxed slabs, with the film still strained.", "shortest_distance_across_A": "The shortest distance between an atom of the substrate and one of the film.", "interface_dipole_eV": "How far joining raises the film's levels against the substrate's, from where a common vacuum level puts them.", "standard_errors": "Rough allowances for tied endings, a field in a slab, charge in r²SCAN's bands or a semimetal's gap on the k-mesh. They aren't statistical, and leave out the method's own error."}, "search": ["the learned potential PET-MAD, with D3's dispersion, relaxed 32 placings, and has a work of separation of 0.90 J/m² for this one", "IrP₃ ends, before relaxing and in one cell of its face, in Ir, P₂ at 0.8 Å, P at 1.2 Å, P₂ at 2.0 Å (the cut goes through a plane of Ir₂, and leaves it partly filled, with Ir)", "HfGeTe₄ ends, before relaxing and in one cell of its face, in Te, Te at 1.3 Å, Te at 1.6 Å, Hf at 2.2 Å"], "other_endings": [], "bonding": "shortest distance across 2.59 Å (Te–P, the film's atom first); contacts within 1.17 times their covalent radii and 0.7 Å of both atoms' shortest: Te–P 1.1 per nm² at 2.59 Å, Te–Ir 5.5 per nm² at 2.70–2.98 Å", "structure": {"cell_A": [[4.63, 6.548, 0.0], [-9.26, 6.548, 0.0], [0.0, 0.0, 60.48]], "symbols": "Ir P P P P P P Ir Ir P P P P P P Ir Ir P P P P P P Ir Ir P P P P P P Ir Ir P P P P P P Ir Ir P P P P P P Ir Ir P P P P P P Ir Ir P P P P P P Ir Ir P P P P P P Ir Ir P P P P P P Ir Ir P P P P P P Ir Ir P P P P P P Ir Ir P P P P P P Ir Ir P P P P P P Ir Ir P P P P P P Ir Ir P P P P P P Ir Te Te Te Hf Te Ge Ge Te Hf Te Te Te Te Te Te Hf Te Ge Ge Te Hf Te Te Te Te Te Te Hf Te Ge Ge Te Hf Te Te Te Te Te Te Hf Te Ge Ge Te Hf Te Te Te Te Te Te Hf Te Ge Ge Te Hf Te Te Te Te Te Te Hf Te Ge Ge Te Hf Te Te Te", "substrate_atoms": 128, "positions_from_the_learned_potential_A": [[-5.73, 6.61, 7.08], [-6.83, 8.45, 7.62], [-5.24, 9.95, 7.69], [0.11, 4.9, 8.01], [-4.56, 6.79, 8.89], [-3.48, 8.72, 8.89], [-1.26, 5.83, 9.55], [-5.73, 11.44, 9.65], [1.16, 1.66, 9.6], [1.38, 3.98, 9.68], [-4.71, 9.58, 10.55], [-6.0, 7.76, 10.5], [0.05, 4.88, 11.24], [0.03, 1.42, 11.67], [3.32, 6.04, 11.67], [-1.16, 3.27, 12.48], [-5.79, 6.55, 12.48], [-4.66, 11.69, 13.27], [-7.94, 7.05, 13.27], [-4.66, 8.21, 13.7], [0.03, 3.52, 14.49], [1.32, 5.34, 14.49], [-5.95, 9.12, 15.28], [1.16, 1.64, 15.32], [3.47, 4.91, 15.32], [-3.31, 7.25, 15.36], [-0.03, 6.3, 16.14], [-1.32, 4.48, 16.14], [-4.6, 8.16, 16.93], [2.35, 4.68, 17.36], [1.0, 2.78, 17.36], [-5.79, 6.55, 18.15], [-1.16, 3.27, 18.15], [-6.98, 8.41, 18.94], [-5.63, 10.32, 18.94], [-0.03, 4.93, 19.37], [-4.6, 6.8, 20.16], [-3.31, 8.62, 20.16], [-1.32, 5.84, 20.95], [3.47, 4.91, 20.99], [1.16, 1.64, 20.99], [1.32, 3.98, 21.03], [-4.66, 9.57, 21.81], [-5.95, 7.75, 21.81], [0.03, 4.89, 22.6], [0.03, 1.41, 23.03], [3.31, 6.05, 23.03], [-1.15, 3.26, 23.82], [-5.8, 6.55, 23.81], [-4.66, 11.68, 24.65], [-7.94, 7.05, 24.64], [-4.69, 8.22, 25.04], [0.06, 3.46, 25.79], [1.36, 5.3, 25.74], [-5.96, 9.15, 26.65], [-8.08, 8.17, 26.71], [3.43, 4.94, 26.69], [-3.33, 7.29, 26.69], [0.1, 6.16, 27.38], [-1.34, 4.49, 27.34], [-4.67, 8.16, 28.22], [1.83, 4.95, 28.56], [0.88, 2.99, 28.66], [-1.21, 3.5, 29.32], [1.21, 6.61, 7.08], [0.11, 8.45, 7.62], [-2.92, 3.4, 7.69], [-6.84, 4.9, 8.01], [2.38, 6.79, 8.89], [-1.16, 2.18, 8.89], [-8.21, 5.83, 9.55], [-3.42, 4.89, 9.65], [-1.16, 8.21, 9.6], [-5.57, 3.98, 9.68], [-2.39, 3.04, 10.55], [0.94, 7.76, 10.5], [-6.9, 4.88, 11.24], [-2.28, 7.97, 11.67], [-3.63, 6.04, 11.67], [-3.47, 9.82, 12.48], [1.16, 6.55, 12.48], [-2.35, 5.14, 13.27], [-1.0, 7.05, 13.27], [2.28, 8.21, 13.7], [-2.28, 10.07, 14.49], [-5.63, 5.34, 14.49], [1.0, 9.12, 15.28], [-1.16, 8.18, 15.32], [-3.47, 4.91, 15.32], [3.63, 7.25, 15.36], [-6.98, 6.3, 16.14], [-3.63, 11.03, 16.14], [-2.28, 1.62, 16.93], [-4.6, 4.68, 17.36], [-1.32, 9.32, 17.36], [1.16, 6.55, 18.15], [-3.47, 9.82, 18.15], [-0.03, 8.41, 18.94], [-3.31, 3.77, 18.94], [-6.98, 4.93, 19.37], [2.35, 6.8, 20.16], [-1.0, 2.07, 20.16], [-3.63, 12.39, 20.95], [-3.47, 4.91, 20.99], [-1.16, 8.18, 20.99], [-5.63, 3.98, 21.03], [-2.35, 3.02, 21.81], [1.0, 7.75, 21.81], [-2.28, 11.44, 22.6], [-2.28, 7.96, 23.03], [-3.63, 6.05, 23.03], [-3.48, 9.81, 23.83], [1.16, 6.55, 23.81], [-2.35, 5.13, 24.61], [-0.98, 7.05, 24.63], [-2.35, 1.66, 25.06], [-2.31, 10.01, 25.84], [-5.66, 5.29, 25.74], [-3.63, 2.62, 26.64], [-1.13, 8.19, 26.68], [-3.54, 4.96, 26.61], [-0.99, 0.74, 26.74], [-6.91, 6.13, 27.42], [-3.71, 10.96, 27.62], [-2.26, 1.72, 28.28], [-5.13, 5.11, 28.5], [-1.43, 9.56, 28.56], [-3.44, 9.65, 29.49], [0.86, 1.5, 53.4], [-1.14, 2.92, 52.19], [-5.06, 8.15, 51.86], [1.69, 3.37, 51.29], [-2.21, 6.12, 50.25], [-5.87, 6.27, 50.12], [-0.1, 4.63, 49.45], [-8.0, 7.77, 49.3], [-1.77, 8.27, 48.27], [0.71, 6.51, 47.72], [-4.61, 7.87, 47.43], [-2.67, 6.45, 46.11], [1.96, 3.17, 45.5], [0.01, 4.57, 44.18], [-6.23, 6.52, 43.89], [0.54, 1.72, 43.34], [-1.06, 7.76, 42.26], [-4.71, 7.92, 42.15], [-1.24, 3.0, 41.47], [-6.85, 9.4, 41.36], [-2.93, 6.63, 40.27], [-0.45, 4.88, 39.73], [-3.46, 9.5, 39.43], [-3.83, 4.81, 38.12], [0.8, 1.54, 37.5], [-1.15, 2.93, 36.19], [-5.07, 8.16, 35.9], [1.71, 3.35, 35.38], [-2.28, 6.15, 34.23], [-5.92, 6.31, 34.12], [-0.08, 4.67, 33.68], [-8.04, 7.81, 33.37], [-1.77, 8.23, 32.18], [0.77, 6.38, 31.86], [-4.6, 8.02, 31.5], [-2.18, 6.04, 30.11], [3.18, 4.77, 53.4], [1.17, 6.19, 52.19], [-2.75, 11.43, 51.86], [4.01, 6.64, 51.29], [0.1, 9.4, 50.25], [-3.56, 9.54, 50.12], [2.22, 7.9, 49.45], [-5.69, 11.04, 49.3], [-4.09, 4.99, 48.27], [-1.61, 3.24, 47.72], [-2.3, 11.14, 47.43], [-0.36, 9.72, 46.11], [4.28, 6.45, 45.5], [2.32, 7.85, 44.18], [-3.92, 9.8, 43.89], [2.85, 4.99, 43.34], [-3.38, 4.49, 42.26], [-2.39, 11.2, 42.15], [1.07, 6.27, 41.47], [-4.53, 12.67, 41.36], [-0.62, 9.9, 40.27], [1.87, 8.15, 39.73], [-5.77, 6.23, 39.43], [-1.52, 8.08, 38.12], [3.12, 4.81, 37.5], [1.16, 6.21, 36.19], [-2.76, 11.44, 35.9], [4.04, 6.63, 35.37], [0.08, 9.43, 34.19], [-3.59, 9.58, 34.04], [2.17, 7.78, 33.64], [-5.74, 11.08, 33.38], [-4.1, 5.05, 32.07], [-1.58, 3.19, 32.0], [-2.38, 11.14, 31.55], [0.31, 9.2, 30.32]], "relaxed_positions_A": [[-5.73, 6.61, 7.08], [-6.83, 8.45, 7.62], [-5.24, 9.95, 7.69], [0.11, 4.9, 8.01], [-4.56, 6.79, 8.89], [-3.48, 8.72, 8.89], [-1.26, 5.83, 9.55], [-5.73, 11.44, 9.65], [1.16, 1.66, 9.6], [1.38, 3.98, 9.68], [-4.71, 9.58, 10.55], [-6.0, 7.76, 10.5], [0.05, 4.88, 11.24], [0.03, 1.42, 11.67], [3.32, 6.04, 11.67], [-1.16, 3.27, 12.48], [-5.79, 6.55, 12.48], [-4.66, 11.69, 13.27], [-7.94, 7.05, 13.27], [-4.66, 8.21, 13.7], [0.03, 3.52, 14.49], [1.32, 5.34, 14.49], [-5.95, 9.12, 15.28], [1.16, 1.64, 15.32], [3.47, 4.91, 15.32], [-3.31, 7.25, 15.36], [-0.03, 6.3, 16.14], [-1.32, 4.48, 16.14], [-4.6, 8.16, 16.93], [2.35, 4.68, 17.36], [1.0, 2.78, 17.36], [-5.79, 6.55, 18.15], [-1.16, 3.27, 18.15], [-6.98, 8.41, 18.94], [-5.63, 10.32, 18.94], [-0.03, 4.93, 19.37], [-4.6, 6.8, 20.16], [-3.31, 8.62, 20.16], [-1.32, 5.84, 20.95], [3.47, 4.91, 20.99], [1.16, 1.64, 20.99], [1.32, 3.98, 21.03], [-4.66, 9.57, 21.81], [-5.95, 7.75, 21.81], [0.03, 4.89, 22.6], [0.03, 1.41, 23.03], [3.31, 6.05, 23.03], [-1.15, 3.27, 23.82], [-5.8, 6.55, 23.81], [-4.67, 11.69, 24.65], [-7.95, 7.05, 24.64], [-4.69, 8.22, 25.06], [0.04, 3.48, 25.84], [1.33, 5.31, 25.79], [-5.95, 9.13, 26.67], [-8.09, 8.16, 26.71], [3.45, 4.91, 26.7], [-3.35, 7.3, 26.72], [0.11, 6.22, 27.47], [-1.36, 4.49, 27.43], [-4.66, 8.19, 28.28], [1.9, 4.84, 28.62], [0.87, 2.97, 28.7], [-1.29, 3.35, 29.36], [1.21, 6.61, 7.08], [0.11, 8.45, 7.62], [-2.92, 3.4, 7.69], [-6.84, 4.9, 8.01], [2.38, 6.79, 8.89], [-1.16, 2.18, 8.89], [-8.21, 5.83, 9.55], [-3.42, 4.89, 9.65], [-1.16, 8.21, 9.6], [-5.57, 3.98, 9.68], [-2.39, 3.04, 10.55], [0.94, 7.76, 10.5], [-6.9, 4.88, 11.24], [-2.28, 7.97, 11.67], [-3.63, 6.04, 11.67], [-3.47, 9.82, 12.48], [1.16, 6.55, 12.48], [-2.35, 5.14, 13.27], [-1.0, 7.05, 13.27], [2.28, 8.21, 13.7], [-2.28, 10.07, 14.49], [-5.63, 5.34, 14.49], [1.0, 9.12, 15.28], [-1.16, 8.18, 15.32], [-3.47, 4.91, 15.32], [3.63, 7.25, 15.36], [-6.98, 6.3, 16.14], [-3.63, 11.03, 16.14], [-2.28, 1.62, 16.93], [-4.6, 4.68, 17.36], [-1.32, 9.32, 17.36], [1.16, 6.55, 18.15], [-3.47, 9.82, 18.15], [-0.03, 8.41, 18.94], [-3.31, 3.77, 18.94], [-6.98, 4.93, 19.37], [2.35, 6.8, 20.16], [-1.0, 2.07, 20.16], [-3.63, 12.39, 20.95], [-3.47, 4.91, 20.99], [-1.16, 8.18, 20.99], [-5.63, 3.98, 21.03], [-2.35, 3.02, 21.81], [1.0, 7.75, 21.81], [-2.28, 11.44, 22.6], [-2.28, 7.96, 23.03], [-3.63, 6.05, 23.03], [-3.49, 9.82, 23.83], [1.16, 6.54, 23.81], [-2.34, 5.14, 24.62], [-0.99, 7.04, 24.64], [-2.35, 1.66, 25.04], [-2.31, 10.01, 25.84], [-5.65, 5.29, 25.75], [-3.63, 2.61, 26.61], [-1.13, 8.19, 26.68], [-3.53, 4.96, 26.63], [-1.01, 0.73, 26.69], [-6.91, 6.16, 27.4], [-3.66, 10.96, 27.56], [-2.32, 1.64, 28.21], [-5.09, 5.14, 28.54], [-1.34, 9.59, 28.58], [-3.37, 9.71, 29.49], [1.04, 1.51, 53.56], [-0.97, 2.93, 52.35], [-4.89, 8.16, 52.01], [1.87, 3.38, 51.45], [-2.04, 6.14, 50.41], [-5.7, 6.28, 50.28], [0.08, 4.64, 49.61], [-7.83, 7.78, 49.46], [-1.6, 8.28, 48.42], [0.88, 6.53, 47.88], [-4.44, 7.88, 47.59], [-2.5, 6.46, 46.27], [2.14, 3.19, 45.65], [0.18, 4.58, 44.34], [-6.06, 6.54, 44.05], [0.71, 1.73, 43.5], [-0.89, 7.77, 42.41], [-4.53, 7.93, 42.31], [-1.07, 3.01, 41.62], [-6.67, 9.41, 41.52], [-2.76, 6.64, 40.43], [-0.27, 4.89, 39.89], [-3.28, 9.51, 39.59], [-3.66, 4.82, 38.28], [0.98, 1.55, 37.66], [-0.98, 2.95, 36.35], [-4.9, 8.17, 36.06], [1.89, 3.36, 35.53], [-2.08, 6.17, 34.36], [-5.74, 6.33, 34.29], [0.16, 4.7, 33.75], [-7.87, 7.81, 33.52], [-1.55, 8.23, 32.32], [0.95, 6.45, 31.93], [-4.36, 8.01, 31.58], [-2.09, 6.08, 30.24], [3.35, 4.78, 53.56], [1.35, 6.2, 52.35], [-2.57, 11.44, 52.01], [4.18, 6.65, 51.45], [0.28, 9.41, 50.41], [-3.38, 9.56, 50.28], [2.39, 7.91, 49.61], [-5.51, 11.05, 49.46], [-3.91, 5.01, 48.42], [-1.43, 3.25, 47.88], [-2.12, 11.15, 47.59], [-0.18, 9.73, 46.27], [4.45, 6.46, 45.65], [2.5, 7.86, 44.34], [-3.74, 9.81, 44.05], [3.03, 5.0, 43.5], [-3.2, 4.5, 42.41], [-2.22, 11.21, 42.31], [1.25, 6.28, 41.62], [-4.36, 12.68, 41.52], [-0.44, 9.92, 40.43], [2.04, 8.16, 39.89], [-5.6, 6.24, 39.59], [-1.34, 8.09, 38.28], [3.29, 4.82, 37.66], [1.34, 6.22, 36.35], [-2.58, 11.45, 36.06], [4.21, 6.64, 35.52], [0.26, 9.46, 34.3], [-3.38, 9.56, 34.23], [2.37, 7.82, 33.72], [-5.54, 11.07, 33.55], [-3.94, 5.1, 32.26], [-1.38, 3.24, 32.05], [-2.24, 11.09, 31.59], [0.56, 9.42, 30.32]], "largest_force_eV_per_A": 0.077}, "notes_on_the_results": {"warnings": ["Alone, the slab of IrP₃ has states deep in its gap, as a face that isn't fully reconstructed does. Its bare levels, the dipole and the work may therefore be far from a real surface's, and so may the line-up where the crystals hardly bond.", "In r²SCAN's narrower gaps the two crystals' bands overlap, so charge that passes between them may make the offsets too small."]}, "run_times": ["structure search with the learned potential PET-MAD and D3 (200 atoms): 508 s on 16 vCPUs (AMD EPYC).", "r²SCAN+rVV10 potentials and edges of a bulk crystal in our DFT code, 2 runs (12 to 16 atoms): 5 to 13 s each on 16 vCPUs (AMD EPYC, Intel Xeon).", "HSE06 band edges of a bulk crystal in our DFT code, 2 runs (12 to 16 atoms): 12 to 47 s each on 16 vCPUs (AMD EPYC, Intel Xeon).", "r²SCAN+rVV10 relaxation of a slab in our DFT code, 3 runs (72 to 200 atoms): 123 to 2,014 s each on 16 vCPUs (AMD EPYC, Intel Xeon).", "r²SCAN+rVV10 single point of a slab in our DFT code, 3 runs (72 to 200 atoms): 90 to 472 s each on 16 vCPUs (AMD EPYC)."]}